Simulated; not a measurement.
{"formula": "Fr3LaSb2O6", "space_group": "P-3m1", "property": "Bader charges", "method": {"name": "r²SCAN, with Bader's analysis of the density", "program": "our DFT code", "known_error": "In our tests on over 100 crystals, our DFT code's and VASP's mean charges of an element differed by 0.01 e in the median, and by about 0.3 e at most, in perchlorates, where our DFT code's match a calculation with all the electrons."}, "notes": ["A Bader charge is not an oxidation state: in a salt it's usually smaller, and in an alloy it also counts how the atoms share the space.", "Our own script averages the atoms' charges, and gives any maximum of the density on a bond between two like atoms of a non-metal or metalloid to those atoms.", "The values leave out spin–orbit coupling.", "The remaining notes are on the crystal's structure and ground state.", "Nearly all the compounds of Fr from which the hull is built are copies of like elements' compounds, so a missing competing phase is likelier than usual.", "The gap in r²SCAN is typically 20 to 30% too narrow, by our tests."], "structure": {"cell": {"a": 6.466, "c": 8.125}, "sites": [["Fr", "1a", 0, 0, 0], ["Fr", "2d", "1/3", "2/3", 0.3241], ["La", "1b", 0, 0, 0.5], ["Sb", "2d", "1/3", "2/3", 0.7812], ["O", "6i", 0.179, 0.821, 0.6708]], "relaxed_in": "r²SCAN", "starting_structure": "a guess, made by putting other elements into another crystal's structure, with its cell estimated from like compounds, by learned potentials and a fit to DFT's volumes"}, "values": {"mean_charges_e": {"Fr": 0.83, "La": 2.21, "Sb": 1.69, "O": -1.35}, "mean_basin_volumes_Å3": {"Fr": 39.1, "La": 18.9, "Sb": 28.8, "O": 16.8}}, "ground_state": {"method": "r²SCAN", "program": "our DFT code", "energy_above_hull_meV_per_atom": 0, "magnetic_order": "none"}, "run_times": {"this_property": ["Our DFT code, r²SCAN single point with Bader charges (12 atoms, 144 k-points): 36 s on 4 vCPUs (Intel Xeon)."]}}